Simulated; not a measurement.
{"series": "Core-level shifts of the host's atoms around a guest on a site of Hf next to Ga on a site of Hf in Hf₀.₅Zr₀.₅O₂ in hafnia's polar orthorhombic form, with Hf and Zr in alternate (001) planes", "what_changes": "the guest and the charge, and with them at times the shape or the kind of site", "about": "These values are gathered from the members' own records, and the series may have further members that aren't given here. A pair of members is compared in the methods that have both. The methods disagree on it if two put it in opposite orders, each by more than any stated margin, and it's otherwise too close to tell if one is within that margin. Signs are counted likewise. A percentage is null where the mean size is within the margin. Agreement between methods doesn't show that they're right.", "quantities": [{"quantity": "the O 1s shift of any O that is bonded to H, or else of the defect's own O, or else of the one whose bonds it changes most, or if our count of bonds finds none, of the one within 5.5 Å that has the largest initial-state shift, against its own site in the perfect crystal (or, if it's on none, the mean of the sites), in eV", "methods_and_checks": ["Each is a ΔSCF shift in VASP, with a whole core hole, on r²SCAN's structure in a cell of 144 sites, and is positive for a higher binding energy. A small v is a vacancy. This method missed its lab check: r²SCAN's shifts of hosts' atoms were a mean 56% off those measured for the same bonds at surfaces, at interfaces and in films, mostly too large at charged defects and too small at neutral ones, and its shifts of guests were 89% off. That of Si–H in silicon had the wrong sign, and no metal's line was checked."], "members": [{"member": "Al_Hf–Ga_Hf(-2)", "note": "The O is on or near a site of its own, 1.9 Å from the nearest part of the defect, and has 1 Al at 1.86 Å and 2 Zr at 2.01 to 2.16 Å.", "r²SCAN": -1.04, "HSE06": -1.11, "PBEsol": -1.01}, {"member": "Ga_Hf–Ga_Hf(-2)", "note": "The O is on or near a site of its own, 1.9 Å from the nearest part of the defect, and has 1 Ga at 1.92 Å and 2 Zr at 2.02 to 2.16 Å.", "r²SCAN": -1.02, "HSE06": -1.08, "PBEsol": -0.97}], "agreement": {"margin": 0.1, "all methods": {"on_each_member's_sign": {"agree": 2, "disagree": 0}, "on_each_pair's_order": {"agree": 0, "disagree": 0, "too_close_to_tell": 1}}, "HSE06 against r²SCAN": {"on_each_member's_sign": {"agree": 2, "disagree": 0}, "on_each_pair's_order": {"agree": 0, "disagree": 0, "too_close_to_tell": 1}, "mean_difference": -0.065, "mean_absolute_difference_as_percent_of_the_mean_size": 6.3, "mean_absolute_difference_in_changes_between_members_as_percent_of_their_mean_size": null}, "PBEsol against r²SCAN": {"on_each_member's_sign": {"agree": 2, "disagree": 0}, "on_each_pair's_order": {"agree": 0, "disagree": 0, "too_close_to_tell": 1}, "mean_difference": 0.04, "mean_absolute_difference_as_percent_of_the_mean_size": 3.9, "mean_absolute_difference_in_changes_between_members_as_percent_of_their_mean_size": null}}}]}